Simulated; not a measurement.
{"film": "amorphous InGaZnO₄ of low density (5.53 g/cm³)", "defect": "one added F", "series": "Added F atoms in amorphous InGaZnO₄ of low density (5.53 g/cm³), from site to site", "method": "Plane-wave PAW DFT in our DFT code, at the one k-point (¼, ¼, ¼) and at the film's own fixed lattice. r²SCAN found the structures, with the middle of a smooth cutoff at 330 eV in the searches and then at 540 eV. HSE06, DD-PBE0 and HISS are single points at those structures, at 510 eV. DD-PBE0 has 1/ε∞ = 0.292 of exact exchange, by the film's calculated ε∞, and HISS is a double range-separated hybrid. An even number of electrons was relaxed without spin, and then tested for a lower magnetic state in r²SCAN, but not in the hybrids. \"HSE06, relaxed\" is no single point, but has each structure converged again in HSE06. At each charge DFT relaxed starting structures about the site. Where a first round of those gave a form of the wanted sort, with an even number of electrons, a learned potential proposed more. The lowest form of that sort was taken, which needn't be the lowest in the cell. Where hops were searched, it then settled, step by step, into any lower minimum that it reaches with its charge kept, either over less than 0.2 eV or, if that minimum is no hop away, by a way no higher than its lowest hop. The film wasn't annealed about it. Only the ion F⁻ was searched, between the film's atoms or in the place of an O that it pushes out. The first starts lay within about 3.5 Å of the chosen O, and were followed wherever they relaxed to. A hop moves the defect by over 1.5 Å, or changes which anions are bonded to each other. It keeps its charge all the way, and in r²SCAN has a barrier back of at least 0.15 eV. Ways on which the charge leaves for a band weren't aimed at, and don't count. A move of under 2.5 Å counts only if the ion both loses a metal and gains one. Changing places with an O was hardly searched. A hop may only cross the void that it's in, and leaving that can take several times as much, so the lowest doesn't show how mobile it is. A hop's barrier is r²SCAN's highest saddle over the start, with no zero-point energy or correction for images. Where it has several, those within 0.1 eV of that one were tested too, and some lower ones, as where its prefactor is large. Its rate adds the waiting time over any of them that lengthens the wait by a quarter or more in some method. An untested one may still be the slowest. A rate is along that one way, and counts no time in any minimum but the start. A hop's end may fall further. A single hop may be undone, so these aren't the activation energies of diffusion. Climbing-image nudged elastic bands (NEBs) ran towards the likeliest neighbouring minima. A saddle was sought at each hump, and any that converged was relaxed down both sides, until saddles, or NEBs with no hump, joined the two ends, or a few rounds had run. The lowest hops found are given, with each sort of end in turn. Rates are from harmonic transition-state theory with quantum modes and no thermal expansion, times Skodje and Truhlar's tunnelling factor for a parabolic barrier. A prefactor is one saddle's rate divided by exp(−barrier/kT), so it includes the zero-point energy, which the barrier leaves out. Every method's rate has r²SCAN's prefactor, in which any other mode within 15 cm⁻¹ of zero counts as 15. The modes are the whole cell's, at the lower cutoff. Structures and charges are r²SCAN's. A way that was still unjoined after a few rounds of NEBs was dropped, unless those put it under every joined hop, in which case more were run. In, Ga and Zn count as bonded to O, F or N within 2.65, 2.35 and 2.5 Å, and to Cl within 0.35 more. Two anions are bonded within 2.1 Å, or 2.3 with Cl. A metal's count of O leaves out an added O₂. Its bond to O is broken or made if it passes that length by 0.15 Å on both sides.", "film's_making": "The film is modelled by 8 cubic, periodic and stoichiometric cells of 168 atoms, with no surface and no hydrogen of their own. A learned potential cooled each from a melt, at 10 K/ps from 1,900 to 700 K, in a swollen box that it then released, which left it less dense, with wider voids. r²SCAN relaxed the cells to zero pressure, though a cube keeps a shear stress of about 1 GPa, and aged them: it put a vacancy (neutral, and +2) or a proton at each O, or a hydride beside each metal atom, relaxed, undid that and relaxed again, and kept any form that was over 0.04 eV lower with no O–O or metal–metal bond. A wider search can still find lower ones. A sputtered or ALD film isn't made so, and its structure may differ.", "known_errors": "At 14 sites of seven such defects in two compositions, r²SCAN's search was repeated with about twice the starts and paths. Two, of F and Cl in an O's place, found lower starts and hadn't ended. Of the others' 14 lowest barriers, eight stayed within 0.05 eV, and six fell, by 3 to 23%, so a lower hop is often missed. Converged again in cells four times as large, in r²SCAN at the lower cutoff, 13 barriers moved by 0.06 eV (root mean square; 4% of their mean), and one of them by about 20%. Another, which moves 26 atoms, didn't converge there. At the same structures, 94 r²SCAN barriers, none of them O₂'s, differed in VASP by 0.05 eV (root mean square; 4% of their mean), and the oxide ion's by 9%. Against the RPA at the same structures, 131 barriers of F, Cl, N₂ and the oxide ion differed by 8% in r²SCAN, 4% in HSE06, 5% in DD-PBE0 and 14% in HISS (root mean squares, over their mean of 1.3 eV). These defects' prefactors weren't tested, and nor was the harmonic approximation.", "lab_check": "We know of no measured barrier or rate that is surely this defect's, so these values are unchecked.", "cell": {"atoms": "In24 Ga24 Zn24 O96", "side_Å": 13.14, "film's_density_g/cm³": 5.53}, "site": "cell 7, site 136, an O that was chosen at random, apart from its cell's others", "charges": [{"charge": "−1", "start": {"it_is": "a fluoride ion", "its_anions": [{"atom": "F", "its_metals_(and_how_many_O_each_has)": "Zn at 1.98 Å (3 O), In at 2.09 Å (4 O)", "Bader_charge_e": -0.79}]}, "search": "21 relaxations at neighbouring places, 17 NEBs and 20 saddles, some of which may be the same", "hops": [{"hop": "F moves to another place", "its_move_Å": 1.92, "its_metals": {"kept": "Zn", "lost": "In", "gained": "Ga"}, "saddles_on_the_way": 1, "film's_change": {"furthest_move": "F by 1.92 Å", "move_over_0.5_Å": "1 F, 3 O and 1 Zn", "bonds_broken": "1 In–O, 1 Ga–O and 1 Zn–O", "bonds_made": "1 In–O and 1 Zn–O"}, "saddle": {"its_unstable_mode_moves_most": "F", "its_anions": [{"atom": "F", "its_metals_(and_how_many_O_each_has)": "Zn at 1.94 Å (3 O), Ga at 2.32 Å (5 O)", "Bader_charge_e": -0.8}], "atoms_within_3.5_Å_of_the_moving_F_xyz": "F 0.00 0.00 0.00; Zn 0.11 1.90 0.41; Ga 2.07 -0.95 0.43; O 2.06 0.29 1.82; In -2.27 -1.10 -1.15; O 0.90 -2.12 1.63; O 1.39 -2.37 -0.75; O -1.14 -0.43 -2.67; Ga 0.05 -3.10 0.31; O -1.15 2.24 1.86; O -0.50 2.86 -1.20; O -1.66 -2.75 -0.09; O 3.07 -0.14 -0.95", "imaginary_wavenumber_cm⁻¹": 97}, "end": {"it_is": "a fluoride ion", "its_anions": [{"atom": "F", "its_metals_(and_how_many_O_each_has)": "Ga at 1.89 Å (4 O), Zn at 1.97 Å (3 O)", "Bader_charge_e": -0.79}]}, "end_over_the_start_eV": {"r²SCAN": 0.56, "HSE06": 0.59, "DD-PBE0": 0.59, "HISS": 0.59, "HSE06, relaxed": 0.59}, "barrier_eV": {"r²SCAN": 0.73, "HSE06": 0.75, "DD-PBE0": 0.78, "HISS": 0.84, "HSE06, relaxed": 0.74}, "barrier's_range_across_methods": {"eV": 0.11, "percent_of_their_mean": 15}, "zero-point_change_eV": -0.02, "rates": {"100 °C": {"prefactor_THz": 3.0, "log10_of_the_rate_per_second": {"r²SCAN": 2.7, "HSE06": 2.4, "DD-PBE0": 2.0, "HISS": 1.2, "HSE06, relaxed": 2.4}, "range_in_decades": 1.5}, "250 °C": {"prefactor_THz": 2.8, "log10_of_the_rate_per_second": {"r²SCAN": 5.5, "HSE06": 5.2, "DD-PBE0": 5.0, "HISS": 4.4, "HSE06, relaxed": 5.3}, "range_in_decades": 1.1}, "400 °C": {"prefactor_THz": 2.7, "log10_of_the_rate_per_second": {"r²SCAN": 7.0, "HSE06": 6.8, "DD-PBE0": 6.6, "HISS": 6.2, "HSE06, relaxed": 6.9}, "range_in_decades": 0.8}}}, {"hop": "F moves to another place", "its_move_Å": 3.06, "its_metals": {"kept": "In", "lost": "Zn", "gained": "InZn"}, "saddles_on_the_way": 1, "film's_change": {"furthest_move": "F by 3.06 Å", "move_over_0.5_Å": "1 F, 1 O and 1 Zn", "bonds_made": "1 In–O and 1 Zn–O"}, "saddle": {"its_unstable_mode_moves_most": "F", "its_anions": [{"atom": "F", "its_metals_(and_how_many_O_each_has)": "In at 2.03 Å (4 O)", "Bader_charge_e": -0.79}], "atoms_within_3.5_Å_of_the_moving_F_xyz": "F 0.00 0.00 0.00; In 0.06 -1.13 -1.68; Zn -2.01 0.14 1.49; O -0.39 -0.23 2.50; O -0.99 2.33 -1.02; O -1.91 -0.45 -2.21; O 0.91 -2.77 -0.68; Ga 0.95 1.06 2.68; O 1.33 2.37 1.40; Zn -0.54 2.94 0.75; Zn 2.61 2.05 -0.06; O 1.35 -0.40 -3.08; O -1.93 2.17 1.85; In -2.74 1.35 -1.67", "imaginary_wavenumber_cm⁻¹": 102}, "end": {"it_is": "a fluoride ion", "its_anions": [{"atom": "F", "its_metals_(and_how_many_O_each_has)": "Zn at 2.11 Å (4 O), In at 2.17 Å (4 O), In at 2.38 Å (5 O)", "Bader_charge_e": -0.78}]}, "end_over_the_start_eV": {"r²SCAN": 0.47, "HSE06": 0.6, "DD-PBE0": 0.62, "HISS": 0.71, "HSE06, relaxed": 0.61}, "barrier_eV": {"r²SCAN": 0.83, "HSE06": 0.88, "DD-PBE0": 0.89, "HISS": 0.94, "HSE06, relaxed": 0.89}, "barrier's_range_across_methods": {"eV": 0.1, "percent_of_their_mean": 12}, "zero-point_change_eV": -0.02, "rates": {"100 °C": {"prefactor_THz": 6.4, "log10_of_the_rate_per_second": {"r²SCAN": 1.5, "HSE06": 0.9, "DD-PBE0": 0.8, "HISS": 0.2, "HSE06, relaxed": 0.8}, "range_in_decades": 1.4}, "250 °C": {"prefactor_THz": 6.1, "log10_of_the_rate_per_second": {"r²SCAN": 4.8, "HSE06": 4.3, "DD-PBE0": 4.3, "HISS": 3.8, "HSE06, relaxed": 4.2}, "range_in_decades": 1.0}, "400 °C": {"prefactor_THz": 6.0, "log10_of_the_rate_per_second": {"r²SCAN": 6.5, "HSE06": 6.2, "DD-PBE0": 6.2, "HISS": 5.8, "HSE06, relaxed": 6.1}, "range_in_decades": 0.8}}}], "barriers_of_the_other_hops_that_were_found,_in_r²SCAN_at_the_lower_cutoff_eV": [1.47, 1.75, 1.99, 2.78]}], "note_on_the_runs": "A run of rough relaxations has up to four, with the time of all and the steps of the longest.", "run_times": ["rough r²SCAN relaxations of a search, in our DFT code, 6 runs (169 atoms): 292 to 1,813 s each on 4 vCPUs (AMD EPYC, Intel Xeon).", "rough r²SCAN bands, with their saddles and descents, in our DFT code, 17 runs (169 atoms): 319 to 4,683 s each on 4 vCPUs (AMD EPYC, AMD EPYC 9755, Intel Xeon).", "r²SCAN saddle search and single point, in our DFT code, 2 runs (169 atoms): 326 to 329 s each on 8 vCPUs (AMD EPYC 9755, Intel Xeon).", "single points in HSE06, DD-PBE0, HISS, with the search for lower states, in our DFT code, 4 runs (169 atoms): 42 to 76 s each on one H100.", "HSE06 saddle search and single point, in our DFT code, 2 runs (169 atoms): 37 to 44 s each on one H100.", "r²SCAN relaxation and single point, in our DFT code, 2 runs (169 atoms): 311 to 347 s each on 8 vCPUs (AMD EPYC 9755).", "HSE06 relaxation and single point, in our DFT code, 2 runs (169 atoms): 27 to 46 s each on one H100.", "the whole cell's rough r²SCAN force constants, by finite differences, in our DFT code, 3 runs (169 atoms): 219 to 240 s each on one H100."]}